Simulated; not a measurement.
{"series": "Diffusion of F along the Σ3 (112)[1-10] symmetric tilt boundary of metals", "what_changes": "the host", "about": "These values are gathered from the members' own records, and the series may have further members that aren't given here. A pair of members is compared in the methods that have both. The methods disagree on it if two put it in opposite orders, each by more than any stated margin, and it's otherwise too close to tell if one is within that margin. Signs are counted likewise. A percentage is null where the mean size is within the margin. Agreement between methods doesn't show that they're right.", "quantities": [{"quantity": "activation energy in the easiest direction, in eV", "methods_and_checks": ["r²SCAN forms and saddles in the DFT code, from a learned potential's search, with the other methods as single points on those structures, scaled to their own lattices. They're at 0 K, with one defect in a small periodic cell. Each activation energy counts from the lowest state in its own cell, so a boundary that binds the mover can have a higher one than the crystal and still carry more. H, B, C, N and O were made to travel only as interstitials. This sort missed its lab check, of activation energies in metals. Differences between guests in one metal were off by 0.41 eV, or 148% of their measured size. Differences between metals' self-diffusion were off by 0.50 eV, or 54% of their measured size. Most guests' measurements are of the triple product, which includes segregation, and were compared with the route's top over the guest in the perfect crystal. The median of three of our higher-energy boundaries stood for a polycrystal. Each was taken in its easiest direction, though a real polycrystal needs the harder ones too."], "members": [{"member": "Al (fcc)", "r²SCAN": 0.24, "PBEsol": 0.18, "RPBE": 0.23}, {"member": "Cu (fcc)", "r²SCAN": 0.19, "PBEsol": 0.21, "RPBE": 0.2}, {"member": "Mo (bcc)", "r²SCAN": 0.86, "PBEsol": 0.84, "RPBE": 0.81}, {"member": "Rh (fcc)", "r²SCAN": 0.9, "PBEsol": 0.79, "RPBE": 0.88}, {"member": "Ta (bcc)", "r²SCAN": 0.85, "PBEsol": 0.82, "RPBE": 0.73}, {"member": "W (bcc)", "r²SCAN": 1.17, "PBEsol": 1.22, "RPBE": 1.27}, {"member": "Ir (fcc)", "r²SCAN": 2.13, "PBEsol": 1.85, "RPBE": 1.97}], "agreement": {"margin": 0.05, "all methods": {"on_each_member's_sign": {"agree": 7, "disagree": 0}, "on_each_pair's_order": {"agree": 17, "disagree": 0, "too_close_to_tell": 4}}, "PBEsol against r²SCAN": {"on_each_member's_sign": {"agree": 7, "disagree": 0}, "on_each_pair's_order": {"agree": 17, "disagree": 0, "too_close_to_tell": 4}, "mean_difference": -0.0614, "mean_absolute_difference_as_percent_of_the_mean_size": 9.0, "mean_absolute_difference_in_changes_between_members_as_percent_of_their_mean_size": 16.7}, "RPBE against r²SCAN": {"on_each_member's_sign": {"agree": 7, "disagree": 0}, "on_each_pair's_order": {"agree": 17, "disagree": 0, "too_close_to_tell": 4}, "mean_difference": -0.0357, "mean_absolute_difference_as_percent_of_the_mean_size": 7.4, "mean_absolute_difference_in_changes_between_members_as_percent_of_their_mean_size": 14.0}}}, {"quantity": "segregation energy of the lowest state, in eV (negative where it's bound)", "methods_and_checks": ["r²SCAN forms and saddles in the DFT code, from a learned potential's search, with the other methods as single points on those structures, scaled to their own lattices. They're at 0 K, with one defect in a small periodic cell. Each activation energy counts from the lowest state in its own cell, so a boundary that binds the mover can have a higher one than the crystal and still carry more. H, B, C, N and O were made to travel only as interstitials. This sort missed its lab check, of activation energies in metals. Differences between guests in one metal were off by 0.41 eV, or 148% of their measured size. Differences between metals' self-diffusion were off by 0.50 eV, or 54% of their measured size. Most guests' measurements are of the triple product, which includes segregation, and were compared with the route's top over the guest in the perfect crystal. The median of three of our higher-energy boundaries stood for a polycrystal. Each was taken in its easiest direction, though a real polycrystal needs the harder ones too."], "members": [{"member": "Al (fcc)", "r²SCAN": -0.55, "PBEsol": -0.49, "RPBE": -0.47}, {"member": "Cu (fcc)", "r²SCAN": -0.46, "PBEsol": -0.4, "RPBE": -0.38}, {"member": "Mo (bcc)", "r²SCAN": -0.98, "PBEsol": -0.82, "RPBE": -0.71}, {"member": "Rh (fcc)", "r²SCAN": -1.04, "PBEsol": -1.03, "RPBE": -0.95}, {"member": "Ta (bcc)", "r²SCAN": -0.27, "PBEsol": -0.3, "RPBE": -0.26}, {"member": "W (bcc)", "r²SCAN": -1.15, "PBEsol": -1.01, "RPBE": -1.04}, {"member": "Ir (fcc)", "r²SCAN": -1.44, "PBEsol": -1.34, "RPBE": -1.31}], "agreement": {"margin": 0.05, "all methods": {"on_each_member's_sign": {"agree": 7, "disagree": 0}, "on_each_pair's_order": {"agree": 20, "disagree": 0, "too_close_to_tell": 1}}, "PBEsol against r²SCAN": {"on_each_member's_sign": {"agree": 7, "disagree": 0}, "on_each_pair's_order": {"agree": 20, "disagree": 0, "too_close_to_tell": 1}, "mean_difference": 0.0714, "mean_absolute_difference_as_percent_of_the_mean_size": 9.5, "mean_absolute_difference_in_changes_between_members_as_percent_of_their_mean_size": 16.2}, "RPBE against r²SCAN": {"on_each_member's_sign": {"agree": 7, "disagree": 0}, "on_each_pair's_order": {"agree": 21, "disagree": 0}, "mean_difference": 0.11, "mean_absolute_difference_as_percent_of_the_mean_size": 13.1, "mean_absolute_difference_in_changes_between_members_as_percent_of_their_mean_size": 16.9}}}, {"quantity": "activation energy in the easiest direction less the perfect crystal's, in eV", "methods_and_checks": ["r²SCAN forms and saddles in the DFT code, from a learned potential's search, with the other methods as single points on those structures, scaled to their own lattices. They're at 0 K, with one defect in a small periodic cell. Each activation energy counts from the lowest state in its own cell, so a boundary that binds the mover can have a higher one than the crystal and still carry more. H, B, C, N and O were made to travel only as interstitials. This sort missed its lab check, of activation energies in metals. Differences between guests in one metal were off by 0.41 eV, or 148% of their measured size. Differences between metals' self-diffusion were off by 0.50 eV, or 54% of their measured size. Most guests' measurements are of the triple product, which includes segregation, and were compared with the route's top over the guest in the perfect crystal. The median of three of our higher-energy boundaries stood for a polycrystal. Each was taken in its easiest direction, though a real polycrystal needs the harder ones too."], "members": [{"member": "Al (fcc)", "r²SCAN": -0.63, "PBEsol": -0.46, "RPBE": -0.49}, {"member": "Cu (fcc)", "r²SCAN": -0.92, "PBEsol": -1.0, "RPBE": -0.84}, {"member": "Mo (bcc)", "r²SCAN": 0.29, "PBEsol": 0.19, "RPBE": 0.1}, {"member": "Rh (fcc)", "r²SCAN": -1.57, "PBEsol": -1.68, "RPBE": -1.45}, {"member": "Ta (bcc)", "r²SCAN": 0.35, "PBEsol": 0.37, "RPBE": 0.33}, {"member": "W (bcc)", "r²SCAN": 0.22, "PBEsol": 0.18, "RPBE": 0.13}, {"member": "Ir (fcc)", "r²SCAN": -0.81, "PBEsol": -1.42, "RPBE": -0.84}], "agreement": {"margin": 0.05, "all methods": {"on_each_member's_sign": {"agree": 7, "disagree": 0}, "on_each_pair's_order": {"agree": 19, "disagree": 1, "too_close_to_tell": 1}}, "PBEsol against r²SCAN": {"on_each_member's_sign": {"agree": 7, "disagree": 0}, "on_each_pair's_order": {"agree": 19, "disagree": 1, "too_close_to_tell": 1}, "mean_difference": -0.107, "mean_absolute_difference_as_percent_of_the_mean_size": 23.6, "mean_absolute_difference_in_changes_between_members_as_percent_of_their_mean_size": 28.9}, "RPBE against r²SCAN": {"on_each_member's_sign": {"agree": 7, "disagree": 0}, "on_each_pair's_order": {"agree": 19, "disagree": 0, "too_close_to_tell": 2}, "mean_difference": 0.00143, "mean_absolute_difference_as_percent_of_the_mean_size": 14.0, "mean_absolute_difference_in_changes_between_members_as_percent_of_their_mean_size": 16.5}}}, {"quantity": "activation energy of that mover's dilute flux in the easiest direction less the perfect crystal's, in eV (with the segregation energy counted)", "methods_and_checks": ["r²SCAN forms and saddles in the DFT code, from a learned potential's search, with the other methods as single points on those structures, scaled to their own lattices. They're at 0 K, with one defect in a small periodic cell. Each activation energy counts from the lowest state in its own cell, so a boundary that binds the mover can have a higher one than the crystal and still carry more. H, B, C, N and O were made to travel only as interstitials. This sort missed its lab check, of activation energies in metals. Differences between guests in one metal were off by 0.41 eV, or 148% of their measured size. Differences between metals' self-diffusion were off by 0.50 eV, or 54% of their measured size. Most guests' measurements are of the triple product, which includes segregation, and were compared with the route's top over the guest in the perfect crystal. The median of three of our higher-energy boundaries stood for a polycrystal. Each was taken in its easiest direction, though a real polycrystal needs the harder ones too."], "members": [{"member": "Al (fcc)", "r²SCAN": -1.18, "PBEsol": -0.95, "RPBE": -0.96}, {"member": "Cu (fcc)", "r²SCAN": -1.38, "PBEsol": -1.4, "RPBE": -1.22}, {"member": "Mo (bcc)", "r²SCAN": -0.69, "PBEsol": -0.63, "RPBE": -0.62}, {"member": "Rh (fcc)", "r²SCAN": -2.61, "PBEsol": -2.71, "RPBE": -2.4}, {"member": "Ta (bcc)", "r²SCAN": 0.08, "PBEsol": 0.07, "RPBE": 0.07}, {"member": "W (bcc)", "r²SCAN": -0.93, "PBEsol": -0.84, "RPBE": -0.91}, {"member": "Ir (fcc)", "r²SCAN": -2.25, "PBEsol": -2.76, "RPBE": -2.15}], "agreement": {"margin": 0.05, "all methods": {"on_each_member's_sign": {"agree": 7, "disagree": 0}, "on_each_pair's_order": {"agree": 19, "disagree": 0, "too_close_to_tell": 2}}, "PBEsol against r²SCAN": {"on_each_member's_sign": {"agree": 7, "disagree": 0}, "on_each_pair's_order": {"agree": 20, "disagree": 0, "too_close_to_tell": 1}, "mean_difference": -0.0371, "mean_absolute_difference_as_percent_of_the_mean_size": 11.2, "mean_absolute_difference_in_changes_between_members_as_percent_of_their_mean_size": 23.0}, "RPBE against r²SCAN": {"on_each_member's_sign": {"agree": 7, "disagree": 0}, "on_each_pair's_order": {"agree": 20, "disagree": 0, "too_close_to_tell": 1}, "mean_difference": 0.11, "mean_absolute_difference_as_percent_of_the_mean_size": 8.7, "mean_absolute_difference_in_changes_between_members_as_percent_of_their_mean_size": 10.0}}}]}